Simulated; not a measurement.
{"formula": "YPt5", "space_group": "P6/mmm", "property": "electric field gradients and quadrupole couplings", "method": {"name": "r²SCAN", "program": "dft", "known_error": "These runs use's own PAW data, which differ from the ground state's."}, "notes": ["The gradients are for atoms at rest. Vzz is the tensor's principal value of largest size. A site's number counts its element's sites in the structure's order.", "Spin–orbit coupling is left out, which can move the gradients at and beside Pt. In our tests it moved some heavy elements' by next to nothing, and Bi's in Bi₂Se₃ by over half."], "caution": "Some of these results are doubtful; see the notes after them.", "structure": {"cell": {"a": 5.308, "c": 4.435}, "sites": [["Y", "1a", 0, 0, 0], ["Pt", "2c", "1/3", "2/3", 0], ["Pt", "3g", 0.5, 0, 0.5]], "relaxed_in": "r²SCAN", "starting_structure": "a guess, made by putting other elements into another crystal's structure, and relaxing or resizing it with learned potentials"}, "values": {"sites": {"Y": {"Vzz_1e21_V_per_m2": 10.3, "asymmetry": 0.0}, "Pt1": {"Vzz_1e21_V_per_m2": -12.1, "asymmetry": 0.0, "Vzz_axis": "along c"}, "Pt2": {"Vzz_1e21_V_per_m2": -15.6, "asymmetry": 0.98}}}, "ground_state": {"method": "r²SCAN", "program": "dft", "energy_above_hull_meV_per_atom": 0, "magnetic_order": "none"}, "notes_on_the_results": {"notes": ["By Löwdin's projections in the DFT code, Pt1's d orbitals hold 9.01 electrons, and dxy + dx²−y² − (dxz + dyz)/2 − dz² is +0.23, with z along the axis of Vzz; Pt2's d orbitals hold 8.95 electrons, and dxy + dx²−y² − (dxz + dyz)/2 − dz² is +0.17, with z along the axis of Vzz. These counts move charge from anions to cations, so they compare only between sites with like neighbours, and to about 0.03 electron. A positive imbalance makes Vzz more positive, but uneven p orbitals, which aren't counted, often outweigh it.", "The gradient at Pt1 and Pt2 is what is left of large parts that cancel.", "At Y, a coarser mesh of k-points may change the gradient by up to a quarter, or by 0.04 × 10²¹ V/m² where it is small.", "We haven't compared a gradient at Pt1 and Pt2 with measurement, so the known error doesn't cover it.", "Where the asymmetry is near 1, Vzz's sign and axis say little."]}, "run_times": {"this_property": ["r²SCAN single point with electric field gradients (6 atoms, 4,864 k-points): 74 s on 4 vCPUs (Intel Xeon).", "r²SCAN single point with electric field gradients on a coarser k-mesh as a check (6 atoms, 2,016 k-points): 49 s on 4 vCPUs (Intel Xeon).", "r²SCAN single point (6 atoms, 1,100 k-points): 14 s on 4 vCPUs (AMD EPYC).", "Together these used 9.1 vCPU-minutes."]}}